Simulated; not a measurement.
{"property": "nucleation of a metal on a surface: a small cluster, flat against heaped", "metal": "Rh", "atoms": 3, "substrate": "Ti(0001)", "series": ["Rh clusters on Ti(0001), by the number of atoms", "Clusters of 3 atoms on Ti(0001), by the metal", "Clusters of 3 Rh atoms, by the substrate"], "slab": "The slab was cut from the bulk crystal, and its lowest 32 atoms are held. Its cell has 64 atoms.", "method": "Plane-wave PAW DFT, with a dipole correction, a 3×3 k-mesh and 0.15 eV of Gaussian smearing, from which the energies are extrapolated to none. PBEsol (cutoff 420 eV) chose the structures. r²SCAN+rVV10 (450 eV) and RPBE (420 eV) relaxed those again wherever they give a value, with no wider search. Each of these has its own lattice constant, with r²SCAN+rVV10's c/a. In the DFT code each final energy had a search for lower electronic states with collinear spins, which doesn't try every magnetic order. There is no spin–orbit, zero-point or thermal term, and no vibrations were calculated. The free atom is in each method's lowest state, which needn't be the real atom's.", "search": "The learned potentials PET-MAD-S v1.6.0 and PET-OMat-S v1.0.0 (with D3) relaxed 200 random, grown and altered starts, and any that split or came within 4.3 Å of its periodic image was dropped. PBEsol at 420 eV on a 2×2 k-mesh shifted off Γ began to relax 9 of their low structures, and went on with 5, of which 2 had the full settings. A potential also chose some of the relaxations' steps, but every structure here ends on DFT's own forces (at most 0.06 eV/Å, or 0.08 in the other relaxed methods).", "definitions": "A cluster is heaped if an atom sits on top of others, or stands over 1.2 Å above one and clearly further from the slab, so an upright one counts. Any other is called flat, and can be tilted, puckered or even three-dimensional. Either may be a saddle. One under which a bond of the slab has parted counts apart, as reacted. Reactions, alloying and defects weren't searched for. But for their difference, the energies are of the lower of flat and heaped, and a positive binding is a gain.", "known_errors": "This method missed our own marks against measurements. In r²SCAN+rVV10, dimers' binding on metals had a median error of 47% (0.09 eV; always guessing the measured median gives 34%), too strong in 6 of 14, with the right sign in 10 of 11 changes over 0.1 eV. Lone atoms' binding, nearly all on metals, had a median error of 26% (0.53 eV; always guessing the measured median gives 15%), too strong in 21 of 26, with the right sign in 48 of 62 changes over 0.1 eV. Whether the flat cluster of six is the lower gave the observed wetting in 50 of 59 pairs, and wrongly said 'wets' in 9 and 'does not wet' in 0, while guessing that metals alone are wetted gets 50. No nitride, silica or passivated face was among these. A search of twice the effort from another seed, on 25 random pairs of this sort, ended over 0.1 eV lower for 8 of 129 structures and as much higher for 1 (by at most 1.2 eV, or 11% of that one's binding against free atoms). It found 6 forms that the first hadn't, and missed 3. With a denser mesh (and a metal one layer thicker) or a wider sheet, the binding per atom of 12 clusters of four against free atoms moved by at most 0.09 eV (2%). Heaped less flat moved by at most 0.11 eV (10% of its mean size), but for one case whose new search missed the lowest heap, by 2.0 eV.", "doubts": ["Some of these results are doubtful; see the notes after them."], "energies_eV": {"binding per atom, against lone adatoms": {"PBEsol": -0.04, "r²SCAN+rVV10": 0.21, "RPBE": -0.04}, "binding of the last atom, against a lone adatom": {"PBEsol": -0.02, "r²SCAN+rVV10": 0.29, "RPBE": -0.09}, "energy per atom over the bulk metal": {"PBEsol": -0.94, "r²SCAN+rVV10": -0.73, "RPBE": -1.13}, "binding per atom, against free atoms": {"PBEsol": 7.61, "r²SCAN+rVV10": 6.52, "RPBE": 6.12}}, "agreement_on_the_sign": {"binding per atom, against lone adatoms": "too close to tell, as a value is within 0.04 eV of zero"}, "forms_not_found": {"heaped": "Of the heaped structures that PBEsol followed, 1 became flat."}, "structures_in_PBEsol": {"surface_cell_ang": [[11.6, 0.0], [5.8, 10.05]], "flat": {"shape": "a line", "raised_atoms": 0, "distances_between_neighbours_ang": [2.76, 2.79], "each_atom's_nearest_in_the_slab_ang": ["Ti 2.33, Ti 2.42, Ti 2.53", "Ti 2.29, Ti 2.43, Ti 2.46", "Ti 2.31, Ti 2.38, Ti 2.60"], "heights_over_the_clean_slab's_highest_atom_but_H_ang": [1.68, 1.62, 1.64], "largest_move_of_a_slab_atom_but_H_ang": 0.28, "atoms'_Hirshfeld_moments_muB": [0.0, 0.0, 0.0], "moment_of_the_cell_muB": 11.9, "work_function_eV": 4.4, "binding_within_the_cluster_lifted_off_and_frozen_eV": 4.41, "binding_of_that_frozen_cluster_to_the_slab_eV": 18.43, "distance_to_its_periodic_image_ang": 7.2, "atoms_from_its_middle_ang": ["Rh -0.37 0.01 0.03", "Rh 0.33 2.71 -0.03", "Rh 0.04 -2.72 0.00"], "nearest_slab_atoms_ang": ["Ti -0.91 3.54 -1.76", "Ti 0.56 -4.04 -1.84", "Ti 0.64 1.04 -1.80", "Ti -0.96 -1.49 -1.78", "Ti 2.00 3.55 -1.58", "Ti -2.18 1.04 -1.42", "Ti 1.84 -1.51 -1.44", "Ti -2.19 -3.95 -1.47"]}}, "lone_adatom": {"binding_against_the_free_atom_eV": {"PBEsol": 7.66, "r²SCAN+rVV10": 6.31, "RPBE": 6.16}, "in_PBEsol": {"each_atom's_nearest_in_the_slab_ang": ["Ti 2.37, Ti 2.37, Ti 2.37"], "heights_over_the_clean_slab's_highest_atom_but_H_ang": [1.61], "largest_move_of_a_slab_atom_but_H_ang": 0.13, "atoms'_Hirshfeld_moments_muB": [0.0], "moment_of_the_cell_muB": 13.8, "work_function_eV": 4.41}}, "free_atom's_unpaired_electrons": {"PBEsol": 3.0, "r²SCAN+rVV10": 3.0, "RPBE": 3.0}, "bulk_metal_cohesive_energy_eV": {"PBEsol": 6.68, "r²SCAN+rVV10": 5.79, "RPBE": 4.99}, "clean_slab_in_PBEsol": {"work_function_eV": 4.47}, "other_runs": "Those of the lone adatom, the clean slab and the other references are in this pair's record of two atoms, and each smaller cluster's in its own.", "notes_on_the_results": {"doubts": ["Under the lone adatom, the slab's own moment changed by -3 μB in PBEsol.", "Under the flat cluster of 2, the slab's own moment changed by -5 μB in PBEsol.", "Under the flat cluster, the slab's own moment changed by -5 μB in PBEsol.", "The program questioned the state or energy of the lone adatom in PBEsol (unconfirmed_state), the flat cluster of 2 in PBEsol (unconfirmed_state), the flat cluster in PBEsol (unconfirmed_state) and the clean slab in PBEsol (unconfirmed_state).", "The clean slab is magnetic in PBEsol, r²SCAN+rVV10 and RPBE, which may be an artefact, and the energies there include whatever of that magnetism the metal quenches."]}, "run_times": ["search for a cluster's structures on the learned potential PET-MAD-S v1.6.0 (67 atoms): 423 s on 8 vCPUs (AMD EPYC).", "search for a cluster's structures on the learned potential PET-OMat-S v1.0.0 (67 atoms): 442 s on 8 vCPUs (AMD EPYC).", "PBEsol points of a first look at a cluster (first steps chosen on PET-MAD-S v1.6.0, corrected to them), in the DFT code, 4 runs (67 atoms): 279 to 1,141 s each on 8 vCPUs (AMD EPYC, Intel Xeon).", "PBEsol points of a first look at a cluster (first steps chosen on PET-OMat-S v1.0.0, corrected to them), in the DFT code, 5 runs (67 atoms): 286 to 1,086 s each on 8 vCPUs (AMD EPYC, Intel Xeon).", "PBEsol points that relax a cluster (first steps chosen on PET-MAD-S v1.6.0, corrected to them), in the DFT code, 2 runs (67 atoms): 178 to 210 s each on 8 vCPUs (AMD EPYC, Intel Xeon).", "PBEsol points that relax a cluster (first steps chosen on PET-OMat-S v1.0.0, corrected to them), in the DFT code, 2 runs (67 atoms): 277 to 915 s each on 8 vCPUs (AMD EPYC).", "PBEsol points that relax a cluster, with the search for lower states (first steps chosen on PET-MAD-S v1.6.0, corrected to them), in the DFT code, 2 runs (67 atoms): 1,802 to 2,204 s each on 16 vCPUs (AMD EPYC, Intel Xeon).", "r²SCAN+rVV10 points that relax a cluster, with the search for lower states (first steps chosen on PET-MAD-S v1.6.0, corrected to them), in the DFT code (67 atoms): 487 s on 16 vCPUs (AMD EPYC).", "RPBE points that relax a cluster, with the search for lower states (first steps chosen on PET-MAD-S v1.6.0, corrected to them), in the DFT code (67 atoms): 342 s on 16 vCPUs (AMD EPYC).", "PBEsol single points of a cluster lifted off its slab, with the search for lower states, in the DFT code (3 atoms): 50 s on 8 vCPUs (AMD EPYC)."]}